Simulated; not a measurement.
{"material": "I4/mcm Hf₂Ge(101) on F-43m GaP(110)", "family": "metals on semiconductors and insulators", "design": {"substrate": "GaP", "film": "Hf2Ge", "fit": 1}, "method": "One abrupt interface between two stoichiometric slabs in vacuum, at 0 K, with the film strained to the substrate. Each crystal was relaxed beforehand in r²SCAN+rVV10 in VASP. The learned potential PET-MAD ranked its faces and endings, and with D3 chose the arrangement, and but for a ferromagnet set the film's thinning and inner displacements and each slab's far face, which DFT holds as they are. r²SCAN+rVV10 in our DFT code (PAW, 480 eV, dipole correction) relaxed up to 6 Å on each side of the interface, and the same atoms of each slab alone, for up to three pairs of endings. The values are those of the pair with the highest work of separation less what its two cuts cost in the potential. Band edges are those of the unstrained bulk crystals in HSE06, plus any spin–orbit shift from r²SCAN in VASP, lined up by the atoms' potentials in each slab's middle, and followed to the interface along any field there.", "check_against_measurements": {"summary": "The barriers were compared with published measurements on 249 pairs, whatever face was measured and with a pair's two barriers related by its measured gap, and were 0.45 eV off for electrons and 0.53 for holes (root mean square), with the largest misses on wide gaps. Their differences between two substrates under one metal beat predicting none, though for electrons only narrowly without the gaps of over 5 eV, but those between two metals on one substrate didn't: they were 0.44 eV off against 0.38, though 70% of those measured at 0.2 eV or more had the right sign. The works were compared with those of 62 pairs, mostly from liquid drops on ceramics or glass and then raised by 28% (the median by which the solid metals' calculated surface energies exceed their liquids' measured surface tensions), and were 0.76 J/m² too high on average, most of all on nitrides, SiC and diamond, and their differences were worse than predicting none (1.04 against 0.54 J/m²). The dipole is unchecked. Where two metals' barriers were calculated to differ by 0.65 eV or more, the measured difference was typically a third of that, so a ranking of metals is the calculation's, and may not hold in real contacts. The 25 electron barriers that were calculated at 0.6 eV or less, with 1.5 eV or more for holes, were 0.5 eV too low on average. About a fifth of the library was added after this comparison: most of its magnets, ordered alloys and semimetals, every crystal of over 24 atoms, and those with Pr, Nd or a noble gas. Eleven electron barriers with those metals, seven of them Cr's, were then 0.77 eV off, or 0.43 without Cr on BN, which was 2.2 eV too low. Three more were stopped unfinished.", "properties": {"electron barrier": {"bar": "missed, with an error in a change of substrate of 0.63 eV, against a bar of 0.40 and 1.31 for predicting no change", "least_change_taken_as_resolved": "0.65 eV"}, "hole barrier": {"bar": "missed, with an error in a change of substrate of 0.80 eV, against a bar of 0.40 and 1.71 for predicting no change", "least_change_taken_as_resolved": "0.8 eV"}}, "failed": {"a barrier's change between two metals on one substrate": "an error of 0.44 eV, against a bar of 0.40 and 0.38 for predicting no change", "work of separation": "an error in a change of 1.04 J/m², against a bar of 0.45 and 0.54 for predicting no change"}}, "known_limit": "Against measurements of liquid metals on crystals with a gap, this method's works of separation did worse than predicting no change. They are those of ideal, clean faces, and can be many times the measured ones, above all on diamond, SiC and nitrides. Our DFT code often warns that a k-mesh, which is shifted off Γ, lacks the crystal's symmetry. For 107 bulk crystals with that warning, the HSE06 gaps were within 0.1 eV of VASP's. Its effect on the slabs is untested.", "warnings": ["Nothing tests whether the two crystals would react, or whether this interface could be grown. Other faces, endings or oxygen contents can give very different values."], "substrate": {"formula": "GaP", "space_group": "F-43m", "lattice_lengths_A": [5.434, 5.434, 5.434], "face": "(110)", "cells_in_the_ending": 1, "outer_planes_before_relaxing": "GaP, GaP at 1.9 Å", "hse06_gap_eV": 2.21, "spin_orbit_coupling_included": true, "bare_ionisation_energy_eV": 5.75, "bare_electron_affinity_eV": 3.54}, "film": {"formula": "Hf2Ge", "space_group": "I4/mcm", "lattice_lengths_A": [6.576, 6.576, 5.258], "face": "(101)", "cells_in_the_ending": 1, "outer_planes_before_relaxing": "Hf, Ge at 0.4 Å, Hf at 0.8 Å, Hf at 2.1 Å", "bare_work_function_eV": 3.69}, "fit": "3 cells of Hf₂Ge(101) on 4 of GaP(110), with [010] along [1-1-2], in 83.5 Å² and 134 atoms; the film is strained by +4.9% and −4.1% in the plane and +0.1% along its normal", "values": {"electron_barrier_eV": 1.3, "hole_barrier_eV": 0.91, "work_of_separation_J_per_m2": 1.94, "shortest_distance_across_A": 2.43, "interface_dipole_eV": -1.14}, "standard_errors": {}, "definitions": {"electron_barrier_eV": "The substrate's conduction edge less the Fermi level.", "hole_barrier_eV": "The Fermi level less the substrate's valence edge.", "work_of_separation_J_per_m2": "The energy to part the interface into two relaxed slabs, with the film still strained.", "shortest_distance_across_A": "The shortest distance between an atom of the substrate and one of the film.", "interface_dipole_eV": "How far joining raises the film's levels against the substrate's, from where a common vacuum level puts them."}, "search": ["the learned potential PET-MAD, with D3's dispersion, relaxed 32 placings, and has a work of separation of 1.90 J/m² for this one", "GaP ends, before relaxing and in one cell of its face, in GaP, GaP at 1.9 Å", "Hf₂Ge ends, before relaxing and in one cell of its face, in Hf, Ge at 0.4 Å, Hf at 0.8 Å, Hf at 2.1 Å"], "other_endings": [], "bonding": "shortest distance across 2.43 Å (Hf–P, the film's atom first); contacts within 1.17 times their covalent radii and 0.7 Å of both atoms' shortest: Hf–P 9.6 per nm² at 2.43–2.79 Å, Ge–Ga 3.6 per nm² at 2.52–2.67 Å, Hf–Ga 6.0 per nm² at 2.55–3.20 Å", "structure": {"cell_A": [[3.843, 5.434, 0.0], [-11.528, 5.434, 0.0], [0.0, 0.0, 43.2]], "symbols": "Ga P Ga P Ga P Ga P Ga P Ga P Ga P Ga P Ga P Ga P Ga P Ga P Ga P Ga P Ga P Ga P Ga P Ga P Ga P Ga P Ga P Ga P Ga P Ga P Ga P Ga P Ga P Ga P Ga P Ga P Ga P Ga P Ga P Ga P Ga P Ga P Ga P Ga P Ga P Ga P Hf Ge Hf Hf Ge Hf Hf Ge Hf Hf Ge Hf Hf Ge Hf Hf Ge Hf Hf Ge Hf Hf Ge Hf Hf Ge Hf Hf Ge Hf Hf Ge Hf Hf Ge Hf Hf Ge Hf Hf Ge Hf Hf Ge Hf Hf Ge Hf Hf Ge Hf Hf Ge Hf", "substrate_atoms": 80, "positions_from_the_learned_potential_A": [[-5.77, 7.77, 7.14], [-7.69, 6.64, 6.54], [-7.69, 5.44, 8.59], [-5.77, 9.51, 8.68], [-5.76, 8.14, 10.6], [-7.69, 6.77, 10.57], [-7.69, 5.43, 12.5], [-5.76, 9.51, 12.5], [-5.76, 8.15, 14.42], [-7.69, 6.79, 14.42], [-7.69, 5.43, 16.35], [-5.76, 9.51, 16.35], [-5.76, 8.15, 18.27], [-7.69, 6.79, 18.27], [-7.7, 5.46, 20.21], [-5.79, 9.54, 20.11], [-5.77, 8.08, 21.91], [-7.6, 6.7, 22.22], [-7.57, 5.45, 24.36], [-5.69, 9.64, 23.59], [-1.93, 7.77, 7.14], [-3.85, 6.64, 6.54], [-3.84, 5.44, 8.59], [-5.77, 4.08, 8.68], [-1.92, 8.14, 10.6], [-3.84, 6.77, 10.57], [-3.84, 5.43, 12.5], [-5.76, 4.08, 12.5], [-5.76, 2.72, 14.42], [-3.84, 6.79, 14.42], [-3.84, 5.43, 16.35], [-5.76, 4.08, 16.35], [-5.76, 2.72, 18.27], [-3.84, 6.79, 18.27], [-3.82, 5.37, 20.11], [-5.78, 4.11, 20.15], [-5.85, 2.76, 22.02], [-3.84, 6.76, 21.94], [-3.42, 6.16, 24.14], [-6.24, 3.44, 24.25], [-9.61, 7.77, 7.14], [-0.01, 1.2, 6.54], [-0.0, 0.0, 8.59], [1.92, 4.08, 8.68], [-9.61, 8.14, 10.6], [-0.0, 1.34, 10.57], [0.0, 0.0, 12.5], [1.92, 4.08, 12.5], [1.92, 2.72, 14.42], [0.0, 1.36, 14.42], [0.0, 0.0, 16.35], [1.92, 4.08, 16.35], [1.92, 2.72, 18.27], [-0.0, 1.36, 18.27], [-0.03, 0.03, 20.2], [1.94, 4.04, 20.28], [-9.5, 8.09, 22.26], [-0.04, 1.48, 22.11], [3.83, 5.44, 23.86], [2.31, 3.72, 24.39], [-1.93, 2.34, 7.14], [-0.01, 6.64, 6.54], [-0.0, 5.44, 8.59], [-1.92, 4.08, 8.68], [-1.92, 2.7, 10.6], [-0.0, 6.77, 10.57], [0.0, 5.43, 12.5], [-1.92, 4.08, 12.5], [-1.92, 2.72, 14.42], [-0.0, 6.79, 14.42], [0.0, 5.43, 16.35], [-1.92, 4.08, 16.35], [-1.92, 2.72, 18.27], [-0.0, 6.79, 18.27], [0.03, 5.4, 20.16], [-1.9, 4.06, 20.23], [-1.96, 2.83, 22.26], [-0.04, 6.91, 21.96], [-0.1, 5.73, 23.89], [-2.12, 3.87, 24.42], [-0.97, 4.16, 36.66], [-6.17, 6.97, 36.63], [-3.62, 6.22, 35.93], [-3.55, 3.5, 34.83], [-0.96, 2.6, 34.36], [-6.04, 5.5, 34.03], [-3.6, 6.24, 32.67], [-2.26, 3.7, 32.34], [-4.81, 2.82, 31.9], [-6.08, 5.59, 30.69], [-3.52, 4.72, 30.27], [-2.16, 2.18, 29.93], [-4.84, 2.93, 28.53], [-4.78, 5.83, 28.2], [-2.2, 4.94, 27.9], [-2.2, 2.25, 26.57], [-6.06, 6.85, 26.04], [-4.49, 4.35, 25.83], [-7.37, 9.59, 36.66], [-1.04, 6.97, 36.63], [1.5, 6.22, 35.93], [1.58, 3.5, 34.83], [-7.36, 8.04, 34.36], [-0.91, 5.5, 34.03], [1.53, 6.24, 32.67], [-8.66, 9.14, 32.34], [0.31, 2.82, 31.9], [-0.95, 5.59, 30.7], [1.61, 4.71, 30.28], [-8.58, 7.62, 29.93], [0.28, 2.89, 28.55], [0.35, 5.82, 28.2], [2.89, 4.86, 27.87], [-8.63, 7.6, 26.53], [-0.93, 6.83, 26.14], [0.24, 4.2, 25.89], [-6.09, 4.16, 36.66], [0.24, 1.53, 36.63], [-8.75, 6.22, 35.93], [-4.83, 8.94, 34.83], [-2.24, 8.04, 34.36], [-11.16, 5.5, 34.03], [-8.72, 6.24, 32.67], [-7.38, 3.7, 32.34], [-6.1, 8.26, 31.9], [-11.2, 5.58, 30.71], [-8.63, 4.71, 30.26], [-3.43, 7.63, 29.91], [-6.16, 8.3, 28.59], [-9.92, 5.81, 28.25], [-7.33, 4.92, 27.8], [-3.46, 7.68, 26.52], [0.28, 1.31, 26.07], [-6.04, 9.67, 25.97]], "relaxed_positions_A": [[-5.77, 7.77, 7.14], [-7.69, 6.64, 6.54], [-7.69, 5.44, 8.59], [-5.77, 9.51, 8.68], [-5.76, 8.14, 10.6], [-7.69, 6.77, 10.57], [-7.69, 5.43, 12.5], [-5.76, 9.51, 12.5], [-5.76, 8.15, 14.42], [-7.69, 6.79, 14.42], [-7.69, 5.43, 16.35], [-5.76, 9.51, 16.35], [-5.76, 8.15, 18.27], [-7.69, 6.79, 18.27], [-7.69, 5.47, 20.22], [-5.75, 9.54, 20.13], [-5.7, 8.09, 21.96], [-7.59, 6.77, 22.2], [-7.59, 5.52, 24.28], [-5.68, 9.78, 23.54], [-1.93, 7.77, 7.14], [-3.85, 6.64, 6.54], [-3.84, 5.44, 8.59], [-5.77, 4.08, 8.68], [-1.92, 8.14, 10.6], [-3.84, 6.77, 10.57], [-3.84, 5.43, 12.5], [-5.76, 4.08, 12.5], [-5.76, 2.72, 14.42], [-3.84, 6.79, 14.42], [-3.84, 5.43, 16.35], [-5.76, 4.08, 16.35], [-5.76, 2.72, 18.27], [-3.84, 6.79, 18.27], [-3.82, 5.4, 20.14], [-5.78, 4.12, 20.16], [-5.85, 2.8, 22.08], [-3.79, 6.74, 22.02], [-3.17, 6.07, 24.2], [-6.33, 3.55, 24.28], [-9.61, 7.77, 7.14], [-0.01, 1.2, 6.54], [-0.0, 0.0, 8.59], [1.92, 4.08, 8.68], [-9.61, 8.14, 10.6], [-0.0, 1.34, 10.57], [0.0, 0.0, 12.5], [1.92, 4.08, 12.5], [1.92, 2.72, 14.42], [0.0, 1.36, 14.42], [0.0, 0.0, 16.35], [1.92, 4.08, 16.35], [1.92, 2.72, 18.27], [0.0, 1.36, 18.27], [0.0, 0.03, 20.22], [1.95, 4.06, 20.3], [-9.48, 8.16, 22.32], [-0.02, 1.51, 22.1], [3.83, 5.53, 23.89], [2.46, 3.74, 24.57], [-1.93, 2.34, 7.14], [-0.01, 6.64, 6.54], [-0.0, 5.44, 8.59], [-1.92, 4.08, 8.68], [-1.92, 2.7, 10.6], [-0.0, 6.77, 10.57], [0.0, 5.43, 12.5], [-1.92, 4.08, 12.5], [-1.92, 2.72, 14.42], [0.0, 6.79, 14.42], [0.0, 5.43, 16.35], [-1.92, 4.08, 16.35], [-1.92, 2.72, 18.27], [0.0, 6.79, 18.27], [0.02, 5.42, 20.17], [-1.9, 4.08, 20.2], [-1.97, 2.84, 22.22], [-0.05, 6.92, 21.98], [-0.01, 5.65, 23.86], [-2.15, 3.78, 24.41], [-0.98, 4.07, 36.66], [-6.18, 6.88, 36.63], [-3.64, 6.14, 35.93], [-3.56, 3.42, 34.84], [-0.97, 2.52, 34.37], [-6.05, 5.41, 34.04], [-3.61, 6.15, 32.67], [-2.27, 3.62, 32.34], [-4.83, 2.74, 31.9], [-6.11, 5.51, 30.67], [-3.55, 4.64, 30.27], [-2.21, 2.1, 29.92], [-4.87, 2.84, 28.51], [-4.83, 5.75, 28.19], [-2.24, 4.86, 27.88], [-2.27, 2.19, 26.54], [-6.1, 6.78, 26.06], [-4.49, 4.31, 25.83], [-7.38, 9.51, 36.66], [-1.06, 6.88, 36.63], [1.49, 6.14, 35.93], [1.56, 3.42, 34.84], [-7.38, 7.95, 34.37], [-0.93, 5.41, 34.04], [1.51, 6.15, 32.67], [-8.67, 9.05, 32.34], [0.3, 2.74, 31.9], [-0.98, 5.51, 30.67], [1.58, 4.64, 30.25], [-8.63, 7.54, 29.93], [0.23, 2.81, 28.56], [0.31, 5.73, 28.16], [2.85, 4.79, 27.81], [-8.65, 7.5, 26.56], [-0.98, 6.75, 26.09], [0.2, 4.09, 25.86], [-6.1, 4.07, 36.66], [0.23, 1.45, 36.63], [-8.76, 6.14, 35.93], [-4.84, 8.85, 34.84], [-2.25, 7.95, 34.37], [-11.17, 5.41, 34.04], [-8.73, 6.15, 32.67], [-7.39, 3.62, 32.34], [-6.11, 8.17, 31.9], [-11.23, 5.49, 30.69], [-8.67, 4.64, 30.25], [-3.46, 7.55, 29.91], [-6.2, 8.23, 28.59], [-9.97, 5.71, 28.24], [-7.38, 4.83, 27.78], [-3.51, 7.6, 26.47], [0.24, 1.26, 26.12], [-6.12, 9.59, 25.92]], "largest_force_eV_per_A": 0.057}, "run_times": ["structure search with the learned potential PET-MAD and D3 (134 atoms): 195 s on 16 vCPUs (Intel Xeon).", "r²SCAN+rVV10 potentials and edges of a bulk crystal in our DFT code (2 atoms): 3 s on 16 vCPUs (AMD EPYC).", "HSE06 band edges of a bulk crystal in our DFT code (2 atoms): 8 s on 16 vCPUs (Intel Xeon).", "r²SCAN+rVV10 relaxation of a slab in our DFT code, 3 runs (54 to 134 atoms): 51 to 574 s each on 16 vCPUs (AMD EPYC).", "r²SCAN+rVV10 single point of a slab in our DFT code (134 atoms): 418 s on 60 vCPUs (Intel Xeon).", "r²SCAN+rVV10 single point of a slab in our DFT code, 2 runs (54 to 80 atoms): 93 to 147 s each on 16 vCPUs (AMD EPYC)."]}